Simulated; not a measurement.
{"formula": "RaGa2O4", "space_group": "P6_322", "property": "Bader charges", "method": {"name": "r²SCAN, with Bader's analysis of the density", "program": "our DFT code", "known_error": "In our tests on over 100 crystals, our DFT code's and VASP's mean charges of an element differed by 0.01 e in the median, and by about 0.3 e at most, in perchlorates, where our DFT code's match a calculation with all the electrons."}, "notes": ["Sites are numbered by element in the order of the structure's list, and are given only where an element's atoms differ by 0.05 e or more.", "A Bader charge is not an oxidation state: in a salt it's usually smaller, and in an alloy it also counts how the atoms share the space.", "Our own script averages the atoms' charges, and gives any maximum of the density on a bond between two like atoms of a non-metal or metalloid to those atoms.", "The values leave out spin–orbit coupling.", "The remaining notes are on the crystal's structure and ground state.", "Nearly all the compounds of Ra from which the hull is built are copies of like elements' compounds, so a missing competing phase is likelier than usual.", "The gap in r²SCAN is typically 20 to 30% too narrow, by our tests."], "values": {"mean_charges_e": {"Ra": 1.68, "Ga": 1.92, "O": -1.38}, "charges_of_unlike_sites_e": {"O1": -1.42, "O2": -1.36}, "mean_basin_volumes_Å3": {"Ra": 29.6, "Ga": 9.0, "O": 16.5}}, "structure": {"cell": {"a": 5.368, "c": 9.244}, "sites": [["Ra", "2b", 0, 0, 0.25], ["Ga", "4f", "1/3", "2/3", 0.0517], ["O", "2c", "1/3", "2/3", 0.25], ["O", "6g", 0.66, 0, 0]], "relaxed_in": "r²SCAN", "starting_structure": "a guess, made by putting other elements into another crystal's structure, with its cell estimated from like compounds, by learned potentials and a fit to DFT's volumes"}, "ground_state": {"method": "r²SCAN", "program": "our DFT code", "energy_above_hull_meV_per_atom": 8, "magnetic_order": "none"}, "notes_on_the_results": {"notes": ["The remaining notes are on the crystal's structure and ground state.", "The crystal lies 8 meV per atom above another structure of this formula, one built by analogy with a form of BaGa₂O₄, in space group P6_3."]}, "run_times": {"this_property": ["Our DFT code, r²SCAN single point with Bader charges (14 atoms, 196 k-points): 43 s on 4 vCPUs (Intel Xeon)."]}}